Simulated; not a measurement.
{"title": "Ordered monolayers of R–SH (R = phenyl) on bare Cu(111)", "method": "Plane-wave PAW DFT in VASP 6.6.1, at 0 K with no vibrations. rev-vdW-DF2 relaxed the structures, and r²SCAN+rVV10, optB88-vdW and BEEF-vdW are single points on those. The three vdW-DFs use VASP's recommended PAW datasets at 500 eV, and r²SCAN+rVV10 harder ones at 600 eV. The single points have real-space projectors, a dipole correction and on a metal a finer mesh of k-points than the relaxations. Smearing is Gaussian, of 0.15 eV on a metal and otherwise 0.03, and energies are extrapolated to none. At each density, rigid molecules with extended chains were packed from random starts, the learned potential PET-MAD-S with D3 relaxed and varied the best of those, and DFT relaxed the lowest few. The free molecule is the lowest of up to four conformers, with its chain extended.", "known_errors": "This kind of calculation missed our marks against measured monolayers, each of which was compared at its measured density, or else at the one with the lowest energy per molecule. For 33 layers the change of work function was off by 0.5 to 0.6 eV (69 to 87%, by the functional), mostly too negative, which is about as poor as guessing one value. Only 8 of those were measured from a clean face, and there rev-vdW-DF2 was off by 0.4 eV (56%). The tilts of 22 were off by 23° (109%), mostly too large. The thicknesses of 13 were off by 18%, and the densities of 18 by 19%, both mostly too small. The energies are unchecked. A second, harder search of 55 random layers found a packing over 0.1 eV lower for 3 of them, by up to 0.3 eV (16%). It moved their changes of work function, which depend strongly on the packing, by about 0.14 eV (12%) on average, and by up to 1.6 eV. Finer k-points moved 16 layers' energies by at most 0.02 eV (0.3% on average). The layer is a perfect crystal with at most three molecules in its cell, on a flat face. So small a cell can space the heads unevenly, which overstates a layer's crowding. A real layer has disordered chains, domains and pinholes, and may rebuild the face, as thiolates do on Cu, Ag and Au by binding adatoms. The search started from the stated form of the head, with acidic protons free to move, so another form may be lower. No barrier to forming the layer, or to its falling apart, was calculated. The energies leave out the entropy that a gas loses on binding, and any solvent, so they don't by themselves say which density forms. ", "face": {"name": "bare Cu(111)", "made": "The slab was cut from the bulk crystal, with 4 atomic layers. The lowest 2 are held at the bulk's places. It keeps the lattice constants of r²SCAN+rVV10, and was relaxed again in each layer's own cell."}, "molecule": {"formula": "C₆H₆S", "smiles": "Sc1ccccc1", "R": "phenyl"}, "equation": "R–SH → RS* + ½ H₂", "notation": "* marks what is on the face, and a negative energy is downhill from the clean face and the gas. A tilt is from the face's normal, and the thickness runs from the clean face's highest atom to each molecule's highest, both other than H, and is averaged over the cell's molecules. The change of work function is that of the vacuum level over the face, against that under the slab.", "layers": [{"molecules_per_nm²": 5.21, "area_per_molecule_Å²": 19.2, "molecules_in_the_cell": 2, "k_points": "7×7", "energy_of_the_equation_per_molecule_eV": {"rev-vdW-DF2": -1.12, "r²SCAN+rVV10": -1.39, "optB88-vdW": -1.2, "BEEF-vdW": -0.52}, "energy_per_area_in_rev-vdW-DF2_eV_per_nm²": -5.8, "change_of_work_function_eV": {"rev-vdW-DF2": -1.58, "r²SCAN+rVV10": -1.65, "optB88-vdW": -1.51, "BEEF-vdW": -1.41}, "work_function_of_the_clean_slab_eV": {"rev-vdW-DF2": 5.08, "r²SCAN+rVV10": 4.97, "optB88-vdW": 5.08, "BEEF-vdW": 4.99}, "tilt_of_each_tail_degrees": [2, 33], "thickness_Å": 6.0, "each_molecule's_bonds_to_the_face_Å": ["S–Cu 2.27, S–Cu 2.27, S–Cu 2.29", "S–Cu 2.31, S–Cu 2.35, S–Cu 2.45"], "packings_relaxed_with_the_potential": 66, "DFT's_other_packings_above_it_eV_per_molecule": [0.06, 0.15]}, {"molecules_per_nm²": 4.55, "area_per_molecule_Å²": 22.0, "molecules_in_the_cell": 2, "k_points": "6×6", "energy_of_the_equation_per_molecule_eV": {"rev-vdW-DF2": -1.34, "r²SCAN+rVV10": -1.59, "optB88-vdW": -1.45, "BEEF-vdW": -0.84}, "energy_per_area_in_rev-vdW-DF2_eV_per_nm²": -6.1, "change_of_work_function_eV": {"rev-vdW-DF2": -1.31, "r²SCAN+rVV10": -1.36, "optB88-vdW": -1.23, "BEEF-vdW": -1.11}, "work_function_of_the_clean_slab_eV": {"rev-vdW-DF2": 5.07, "r²SCAN+rVV10": 4.96, "optB88-vdW": 5.09, "BEEF-vdW": 4.99}, "tilt_of_each_tail_degrees": [35, 36], "thickness_Å": 5.7, "each_molecule's_bonds_to_the_face_Å": ["S–Cu 2.27, S–Cu 2.31, S–Cu 2.65", "S–Cu 2.28, S–Cu 2.34, S–Cu 2.56"], "packings_relaxed_with_the_potential": 63, "DFT's_other_packings_above_it_eV_per_molecule": [0.02, 0.03]}, {"molecules_per_nm²": 3.64, "area_per_molecule_Å²": 27.4, "molecules_in_the_cell": 1, "k_points": "7×10", "energy_of_the_equation_per_molecule_eV": {"rev-vdW-DF2": -1.41, "r²SCAN+rVV10": -1.66, "optB88-vdW": -1.51, "BEEF-vdW": -0.96}, "energy_per_area_in_rev-vdW-DF2_eV_per_nm²": -5.1, "change_of_work_function_eV": {"rev-vdW-DF2": -1.01, "r²SCAN+rVV10": -1.05, "optB88-vdW": -0.92, "BEEF-vdW": -0.84}, "work_function_of_the_clean_slab_eV": {"rev-vdW-DF2": 5.07, "r²SCAN+rVV10": 4.95, "optB88-vdW": 5.08, "BEEF-vdW": 4.98}, "tilt_of_each_tail_degrees": [47], "thickness_Å": 5.1, "each_molecule's_bonds_to_the_face_Å": ["S–Cu 2.27, S–Cu 2.30, S–Cu 2.73"], "packings_relaxed_with_the_potential": 52, "DFT's_other_packings_above_it_eV_per_molecule": [0.0, 0.03]}], "between_the_densities": {"molecules_per_nm²_with_the_lowest_energy_per_molecule": {"rev-vdW-DF2": 3.64, "r²SCAN+rVV10": 3.64, "optB88-vdW": 3.64, "BEEF-vdW": 3.64}, "one_density_is_within_0.05_eV_of_the_lowest_in_every_method": true, "energy_of_each_added_molecule_eV": {"from 3.64 to 4.55 per nm²": {"rev-vdW-DF2": -1.1, "r²SCAN+rVV10": -1.3, "optB88-vdW": -1.2, "BEEF-vdW": -0.3}, "from 4.55 to 5.21 per nm²": {"rev-vdW-DF2": 0.4, "r²SCAN+rVV10": 0.0, "optB88-vdW": 0.5, "BEEF-vdW": 1.7}}, "note": "An added molecule's energy is a small difference between two layers, which magnifies their errors several times."}, "structure_of_one_layer": {"molecules_per_nm²": 4.55, "cell_Å": [[-5.035, 4.36, 0.0], [-5.035, -4.36, 0.0], [0.0, 0.0, 30.0]], "atoms_Å": ["Cu -1.26 -0.73 1.00 held", "Cu -5.04 2.91 3.06 held", "Cu -3.77 2.15 5.14", "Cu -2.59 1.42 7.27", "Cu -5.04 -2.91 1.00 held", "Cu -8.81 0.73 3.06 held", "Cu -7.55 -0.02 5.13", "Cu -6.32 -0.81 7.27", "Cu -5.04 1.45 1.00 held", "Cu -3.78 0.73 3.06 held", "Cu -2.52 -0.02 5.13", "Cu -1.29 -0.78 7.31", "Cu -8.81 -0.73 1.00 held", "Cu -7.55 -1.45 3.06 held", "Cu -6.31 -2.19 5.17", "Cu -5.02 -2.95 7.18", "Cu -7.55 1.45 1.00 held", "Cu -6.29 0.73 3.06 held", "Cu -5.05 -0.02 5.13", "Cu -3.81 -0.78 7.16", "Cu -2.52 1.45 1.00 held", "Cu -1.26 0.73 3.06 held", "Cu -0.02 -0.02 5.13", "Cu -8.85 -0.77 7.14", "Cu -6.29 -0.73 1.00 held", "Cu -5.04 -1.45 3.06 held", "Cu -3.77 -2.22 5.16", "Cu -7.59 1.40 7.32", "Cu -3.78 -0.73 1.00 held", "Cu -2.52 -1.45 3.06 held", "Cu -6.31 2.17 5.18", "Cu -5.03 1.43 7.18", "S -1.58 0.60 9.14", "C -2.53 -0.05 10.51", "C -2.31 0.54 11.76", "C -2.91 0.00 12.90", "C -3.73 -1.13 12.80", "C -3.97 -1.70 11.55", "C -3.37 -1.16 10.41", "H -1.68 1.43 11.84", "H -2.73 0.47 13.87", "H -4.18 -1.56 13.69", "H -4.60 -2.59 11.45", "H -3.55 -1.64 9.43", "S -6.41 0.50 9.13", "C -7.36 -0.12 10.51", "C -6.84 0.11 11.79", "C -7.57 -0.27 12.92", "C -8.82 -0.88 12.78", "C -9.33 -1.13 11.50", "C -8.60 -0.76 10.37", "H -5.87 0.59 11.90", "H -7.16 -0.08 13.91", "H -9.40 -1.17 13.66", "H -10.30 -1.62 11.37", "H -9.01 -0.97 9.37"]}, "run_times": ["rev-vdW-DF2 relaxation of a molecule in VASP, with the learned potential PET-MAD-S choosing the steps (13 atoms): 258 s on 32 vCPUs (AMD EPYC).", "single points of a molecule in VASP, in rev-vdW-DF2, optB88-vdW, BEEF-vdW (13 atoms): 193 s on 32 vCPUs (AMD EPYC).", "single points of a molecule in VASP, in r²SCAN+rVV10 (13 atoms): 223 s on 32 vCPUs (AMD EPYC).", "rev-vdW-DF2 relaxation of a molecule in VASP, with the learned potential PET-MAD-S choosing the steps (2 atoms): 160 s on 8 vCPUs (AMD EPYC).", "single points of a molecule in VASP, in rev-vdW-DF2, optB88-vdW, BEEF-vdW (2 atoms): 206 s on 8 vCPUs (AMD EPYC).", "single points of a molecule in VASP, in r²SCAN+rVV10 (2 atoms): 183 s on 8 vCPUs (AMD EPYC).", "search over packings with the learned potential PET-MAD-S and D3, 2 runs (52 to 56 atoms): 227 to 236 s each on 32 vCPUs (AMD EPYC, Intel Xeon).", "rev-vdW-DF2 relaxation in VASP, with the learned potential PET-MAD-S choosing the steps, 6 runs (52 to 56 atoms): 1,363 to 2,610 s each on 32 vCPUs (AMD EPYC).", "rev-vdW-DF2 relaxation in VASP, with the learned potential PET-MAD-S choosing the steps, 12 runs (20 to 32 atoms): 655 to 3,302 s each on 16 vCPUs (AMD EPYC, Intel Xeon).", "single points in VASP, in rev-vdW-DF2, optB88-vdW, BEEF-vdW, 5 runs (52 to 56 atoms): 1,546 to 2,161 s each on 32 vCPUs (AMD EPYC).", "single points in VASP, in rev-vdW-DF2, optB88-vdW, BEEF-vdW, 7 runs (20 to 32 atoms): 1,456 to 3,294 s each on 16 vCPUs (AMD EPYC).", "single points in VASP, in r²SCAN+rVV10, 6 runs (20 to 56 atoms): 1,157 to 2,021 s each on 32 vCPUs (AMD EPYC).", "single points in VASP, in rev-vdW-DF2, with spin, 2 runs (52 to 56 atoms): 757 to 977 s each on 32 vCPUs (AMD EPYC).", "search over packings with the learned potential PET-MAD-S and D3 (32 atoms): 162 s on 16 vCPUs (AMD EPYC).", "single points in VASP, in rev-vdW-DF2, with spin (32 atoms): 936 s on 16 vCPUs (AMD EPYC)."]}